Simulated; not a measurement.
{"formula": "Zr7S12", "space_group": "P-1", "property": "orbital make-up of the electronic states", "method": {"name": "r²SCAN, with Löwdin's projections of the states", "program": "our DFT code", "known_error": "In our tests on 61 crystals, our DFT code and VASP agreed within 0.05 eV on a centre and 1 point on a share nine times in ten, but another choice of orbitals often changes a share by 10 to 60% of itself, and typically moves a centre by 0.1 eV, or by 0.3 for an early metal's d and 0.7 for a metal's p."}, "notes": ["Our DFT code projects the states on free atoms' orbitals, made orthogonal by Löwdin's method, and our own script averages over energy, so counts and shares are approximate.", "A shell's centre is the mean energy of the middle 80% of its filled states, over all its element's atoms, and its marks are the means around their 10% and 90% points. Its count includes its share of the bonds, so a formally empty shell has one too.", "Energies are from the Fermi level, and states are counted down to −17 eV. A shell may have gaps between its marks, so its centre is a mean and needn't be a level. Weight in a distant band can pull a mark far out, and the centre too.", "Densities of states are of both spins, and are converged to about 5%, except beside narrow peaks and in dips. Those at the Fermi level are averaged over about 0.1 eV, so beside a steep edge they take in its tail.", "The rest of the states lies in shells that aren't named, such as most elements' outer s, or in no orbital, as between the atoms. Most metals' empty p shells aren't projected on, so their neighbours' counts and shares take in part of that weight."], "structure": {"cell": {"a": 7.314, "b": 9.64, "c": 12.302, "alpha": 80.42, "beta": 89.78, "gamma": 79.12}, "sites": [["Zr", "1a", 0, 0, 0], ["Zr", "1d", 0.5, 0, 0], ["Zr", "2i", 0.0787, 0.6673, 0.4964], ["Zr", "2i", 0.1688, 0.3264, 0.9979], ["Zr", "2i", 0.2527, 1.0034, 0.5008], ["Zr", "2i", 0.3184, 0.7253, 0.7342], ["Zr", "2i", 0.3344, 0.6669, 0.0116], ["Zr", "2i", 0.4185, 0.3392, 0.4985], ["S", "2i", 0.0301, 0.8635, 0.6264], ["S", "2i", 0.0578, 0.7524, 0.1242], ["S", "2i", 0.1109, 0.5846, 0.8796], ["S", "2i", 0.1311, 0.4704, 0.3781], ["S", "2i", 0.2011, 0.1964, 0.6212], ["S", "2i", 0.2287, 0.0841, 0.1206], ["S", "2i", 0.273, 0.9118, 0.8759], ["S", "2i", 0.2995, 0.8029, 0.383], ["S", "2i", 0.3639, 0.5223, 0.6289], ["S", "2i", 0.4027, 0.4107, 0.1259], ["S", "2i", 0.4341, 0.2487, 0.875], ["S", "2i", 0.4621, 0.1372, 0.3726]], "relaxed_in": "r²SCAN", "starting_structure": "a guess, made by putting other elements into another crystal's structure, and relaxing or resizing it with learned potentials"}, "values": {"filled_shells": {"Zr 4d": {"electrons_per_atom": 2.8, "centre_eV": null, "lower_mark_eV": null, "upper_mark_eV": -0.6}, "S 3p": {"electrons_per_atom": 4.6, "centre_eV": -3.98, "lower_mark_eV": -5.6, "upper_mark_eV": -2.4}}, "states_at_the_fermi_level_per_eV_per_atom": 0.34, "mean_states_per_eV_per_atom_in_ranges_from_the_fermi_level": {"−1.5 to 0 eV": 0.14, "−0.3 to 0 eV": 0.32, "0 to 0.3 eV": 0.35, "0 to 1.5 eV": 0.53}, "shares_at_the_fermi_level_percent": {"Zr 4d": 76, "S 3p": 19, "the rest": 5}, "states_at_the_fermi_level_per_eV_per_atom_of_its_element": {"Zr 4d": 0.7, "S 3p": 0.1}}, "ground_state": {"method": "r²SCAN", "program": "our DFT code", "energy_above_hull_meV_per_atom": 10, "magnetic_order": "none"}, "notes_on_the_results": {"notes": ["Part of Zr 4d lies far down, among the s bands, which pull its lower mark down to −10.5 eV, and can pull its centre too, which comes out at −4.21 eV, so neither is given as a value.", "Within 1.5 eV of the Fermi level the density of states, per eV and atom and averaged over about 0.1 eV, is highest (0.63) at +0.65 eV. Unaveraged, it is under 0.002, as in a gap or a very light band, from about −1.72 to −1.07 eV."]}, "run_times": {"this_property": ["Our DFT code, r²SCAN single point with density of states (38 atoms, 60 k-points, 378-point k-mesh for the density of states): 6.3 min on 16 vCPUs (AMD EPYC)."]}}